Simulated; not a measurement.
{"subject": "Diffusion of F along the Σ5 (210)[001] symmetric tilt boundary of Ir (fcc)", "series": ["Solutes and the host's own atoms diffusing along the Σ5 (210)[001] symmetric tilt boundary of Ir (fcc), in which the moving element changes", "Diffusion of F along grain boundaries of Ir (fcc), in which the boundary changes", "Diffusion of F along the Σ5 (210)[001] symmetric tilt boundary of metals, in which the host changes"], "method": "Plane-wave PAW r²SCAN, at a cutoff of 570 eV, with no spin–orbit coupling, zero-point energy, tunnelling or entropy. The periodic cell has 150 sites and one defect, 8.6 Å from its images. Its size is fixed, as are the atoms at its second boundary, 13.3 Å away. The perfect crystal's cell has 108 sites, and meshes that are about as dense. A learned potential proposed the defect's forms and the hops between them, some of several atoms at once, within about 4.5 Å of the boundary. An optimiser of ours then relaxed on r²SCAN's forces the forms that might be lowest, and the forms and saddles of the lowest routes, aiming at 0.03 eV/Å, on 5 k-points and with a Gaussian smearing of 0.25 eV. Those runs had no spin. It passed by those of the host's hops that the potential, corrected by the case's DFT results, put about 0.3 eV or more under their route's top. Hops in which atoms pass from site to site in a ring round the cell were left out. Each relaxed hop was traced from end to end, in steps that move no atom by more than about 1 Å, so a short one may have no points but its ends and its top. No frequencies were calculated. Each energy is a single point on 25 k-points, with a search for lower electronic states, extrapolated from a smearing of 0.15 eV. There the program solves a few k-points and interpolates to the rest, and the search's trials take a coarser mesh. The other methods are such single points on r²SCAN's deciding structures, on 25 k-points, scaled to their own volume of Ir: PBEsol (510 eV, lengths × 0.9959) and RPBE (510 eV, lengths × 1.011). Lengths, charges and moments are r²SCAN's. A route is a chain of hops that carries F on without end, at least partly along the named direction, and its migration barrier is its highest point over that defect's lowest form. A guest and its vacancy or extra atom travel together, within about half the cell's width, so routes on which they part are left out. Each activation energy counts from the lowest state in its own cell, so where the boundary binds the mover it can have a higher one than the crystal and still carry more. An activation energy adds the cost of forming that defect from the lowest state of F in the same cell, with the host's atoms taken from or given to the perfect crystal.", "known_errors": "In random cases without a gap, a second search, twice as hard and on another potential, changed the easiest direction's value by 0.03 eV on average (2% of the mean value), and by over 0.1 eV in 4 of 32, and the other direction's by 0.02 eV on average (1% of the mean value), and by over 0.1 eV in 3 of 32. In tests, mostly of metals' grain boundaries, a new search in a cell of about twice the area changed the easiest direction's value by 0.15 eV on average (8% of the mean value), and by over 0.1 eV in 7 of 12, and the other direction's by 0.13 eV on average (6% of the mean value), and by over 0.1 eV in 3 of 11. One ordered boundary or interface at 0 K isn't a real one, which is more disordered and has many routes.", "lab_check": "This sort missed its lab check, of activation energies in metals. Differences between guests in one metal were off by 0.41 eV, or 148% of their measured size. Differences between metals' self-diffusion were off by 0.50 eV, or 54% of their measured size. Most guests' measurements are of the triple product, which includes segregation, and were compared with the route's top over the guest in the perfect crystal. The median of three of our higher-energy boundaries stood for a polycrystal. Each was taken in its easiest direction, though a real polycrystal needs the harder ones too.", "clean_boundary": {"method": "r²SCAN", "crystal": "fcc", "sigma": 5, "disorientation_deg": 36.87, "energy_J_m2": 1.634, "excess_volume_A": 0.4, "work_of_separation_J_m2": 5.07, "roomiest_hole_radius_A": 2.25, "roomiest_hole_radius_in_the_bulk_A": 1.92, "repeat_in_coincidence_cells": 1, "found_by": "A search of 5,099 trials on interatomic potentials, ranked by the learned PET-MAD, varied the grains' slide, the boundary's number of atoms and its repeat, at the crystal's composition. r²SCAN relaxed the lowest candidates, and this is the lowest of those that ended soundly, or the simplest that ties with it."}, "in_the_perfect_crystal": [{"defect": "F on a site", "searched": {"PET-MAD": {"starts": 5, "forms": 2}, "r²SCAN": {"forms": 1}}, "forms": [{"form": "A", "F": {"neighbours_A": {"Ir": [2.34, 2.34, 2.34]}, "next_atom_beyond_those_A": 2.79, "Voronoi_volume_A3": 14.2, "from_the_nearest_Ir_site_A": 0.56, "Bader_charge_e": -0.66}, "over_the_lowest_form_eV": {"r²SCAN": 0.0}}], "lowest_form_over_the_lowest_state_of_F_here_eV": {"r²SCAN": 0.0, "PBEsol": 0.0, "RPBE": 0.0}}, {"defect": "F in place of Ir, with one Ir vacancy", "searched": {"PET-MAD": {"starts": 24, "forms": 6, "paths": 113}, "r²SCAN": {"forms": 1, "paths": 1, "further_tops_looked_at": 3}}, "forms": [{"form": "A", "F": {"neighbours_A": {"Ir": [2.09, 2.09]}, "next_atom_beyond_those_A": 2.74, "Voronoi_volume_A3": 17.2, "from_the_nearest_Ir_site_A": 1.43, "Bader_charge_e": -0.64}, "emptiest_Ir_site_before_it_was_emptied": {"neighbours_A": {"Ir": [2.72, 2.72, 2.72, 2.72, 2.72, 2.72, 2.72, 2.72, 2.72, 2.72, 2.72, 2.72]}, "next_atom_beyond_those_A": 3.84, "Voronoi_volume_A3": 14.2}, "nearest_atom_to_that_site_now_A": 1.43, "F_to_that_A": 1.43, "over_the_lowest_form_eV": {"r²SCAN": 0.0}}], "lowest_form_over_the_lowest_state_of_F_here_eV": {"r²SCAN": 0.3, "PBEsol": 0.64, "RPBE": 0.31}, "main_hops": [{"hop": 1, "between_forms": ["A", "A"], "atoms_that_move_A": [["Ir", 2.79], ["F", 1.5]], "F_at_the_top": {"neighbours_A": {"Ir": [2.04]}, "next_atom_beyond_those_A": 2.57, "Voronoi_volume_A3": 13.5, "Bader_charge_e": -0.67}, "top_over_its_two_ends_eV": {"r²SCAN": [2.64, 2.64]}, "top_over_the_lowest_form_eV": {"r²SCAN": 2.64}}], "lowest_route_in_any_direction": {"hops_in_a_repeat": 4, "repeat_A": 2.72, "highest_hop": 1, "migration_barrier_eV": {"r²SCAN": 2.64, "PBEsol": 2.63, "RPBE": 2.5}}}, {"defect": "F as an interstitial", "searched": {"PET-MAD": {"starts": 23, "forms": 2, "paths": 10}, "r²SCAN": {"forms": 1, "paths": 2, "further_tops_looked_at": 2}}, "forms": [{"form": "A", "F": {"neighbours_A": {"Ir": [2.01, 2.01, 2.01, 2.01]}, "next_atom_beyond_those_A": 3.17, "Voronoi_volume_A3": 11.3, "Bader_charge_e": -0.66}, "over_the_lowest_form_eV": {"r²SCAN": 0.0}}], "lowest_form_over_the_lowest_state_of_F_here_eV": {"r²SCAN": 2.28, "PBEsol": 2.54, "RPBE": 2.42}, "main_hops": [{"hop": 1, "between_forms": ["A", "A"], "atoms_that_move_A": [["F", 1.92]], "F_at_the_top": {"neighbours_A": {"Ir": [1.98, 2.0, 2.21, 2.22, 2.44, 2.45]}, "next_atom_beyond_those_A": 2.9, "Voronoi_volume_A3": 10.4, "Bader_charge_e": -0.69}, "top_over_its_two_ends_eV": {"r²SCAN": [1.59, 1.59]}, "top_over_the_lowest_form_eV": {"r²SCAN": 1.59}}], "lowest_route_in_any_direction": {"hops_in_a_repeat": 2, "repeat_A": 2.72, "highest_hop": 1, "migration_barrier_eV": {"r²SCAN": 1.59, "PBEsol": 1.3, "RPBE": 1.27}}}], "at_the_boundary": [{"defect": "F on a site", "searched": {"PET-MAD": {"starts": 26, "forms": 12}, "r²SCAN": {"forms": 5}}, "forms": [{"form": "A", "F": {"height_A": 0.83, "neighbours_A": {"Ir": [2.07, 2.24]}, "next_atom_beyond_those_A": 2.63, "Voronoi_volume_A3": 15.6, "from_the_nearest_Ir_site_A": 0.81, "Bader_charge_e": -0.68}, "over_the_lowest_form_eV": {"r²SCAN": 0.0}}, {"form": "B", "F": {"height_A": 0.97, "neighbours_A": {"Ir": [2.11, 2.25]}, "next_atom_beyond_those_A": 2.86, "Voronoi_volume_A3": 16.5, "from_the_nearest_Ir_site_A": 1.06, "Bader_charge_e": -0.66}, "over_the_lowest_form_eV": {"r²SCAN": 0.05}}, {"form": "C", "F": {"height_A": 1.03, "neighbours_A": {"Ir": [2.11, 2.25]}, "next_atom_beyond_those_A": 2.87, "Voronoi_volume_A3": 16.5, "from_the_nearest_Ir_site_A": 1.06, "Bader_charge_e": -0.66}, "over_the_lowest_form_eV": {"r²SCAN": 0.08}}], "lowest_form_over_the_lowest_state_of_F_here_eV": {"r²SCAN": 0.0, "PBEsol": 0.0, "RPBE": 0.0}}, {"defect": "F in place of Ir, with one Ir vacancy", "searched": {"PET-MAD": {"starts": 224, "forms": 232, "paths": 1104}, "r²SCAN": {"forms": 22, "paths": 17, "further_tops_looked_at": 21}}, "forms": [{"form": "A", "F": {"height_A": 0.55, "neighbours_A": {"Ir": [2.08, 2.22]}, "next_atom_beyond_those_A": 2.76, "Voronoi_volume_A3": 19.7, "from_the_nearest_Ir_site_A": 1.43, "Bader_charge_e": -0.67}, "emptiest_Ir_site_before_it_was_emptied": {"height_A": 1.23, "neighbours_A": {"Ir": [2.41, 2.62, 2.62, 2.63, 2.64, 2.69, 2.69, 2.81, 2.87, 2.87]}, "next_atom_beyond_those_A": 3.68, "Voronoi_volume_A3": 15.0}, "nearest_atom_to_that_site_now_A": 1.46, "F_to_that_A": 1.46, "over_the_lowest_form_eV": {"r²SCAN": 0.0}}, {"form": "B", "F": {"height_A": 0.5, "neighbours_A": {"Ir": [2.08, 2.22]}, "next_atom_beyond_those_A": 2.75, "Voronoi_volume_A3": 19.7, "from_the_nearest_Ir_site_A": 1.42, "Bader_charge_e": -0.67}, "emptiest_Ir_site_before_it_was_emptied": {"height_A": 1.17, "neighbours_A": {"Ir": [2.41, 2.62, 2.62, 2.62, 2.64, 2.69, 2.69, 2.83, 2.85, 2.85]}, "next_atom_beyond_those_A": 3.68, "Voronoi_volume_A3": 14.9}, "nearest_atom_to_that_site_now_A": 1.48, "F_to_that_A": 1.48, "over_the_lowest_form_eV": {"r²SCAN": 0.02}}, {"form": "C", "F": {"height_A": 0.62, "neighbours_A": {"Ir": [2.1, 2.34, 2.42]}, "next_atom_beyond_those_A": 3.09, "Voronoi_volume_A3": 19.0, "from_the_nearest_Ir_site_A": 1.43, "Bader_charge_e": -0.66}, "emptiest_Ir_site_before_it_was_emptied": {"height_A": 0.02, "neighbours_A": {"Ir": [2.8, 2.8, 2.8, 2.8, 2.81, 2.83, 2.85, 2.85, 2.87, 2.87, 2.92, 2.94]}, "next_atom_beyond_those_A": 3.84, "Voronoi_volume_A3": 16.9}, "nearest_atom_to_that_site_now_A": 1.44, "F_to_that_A": 1.44, "over_the_lowest_form_eV": {"r²SCAN": 0.33}}, {"form": "D", "F": {"height_A": 0.0, "neighbours_A": {"Ir": [2.19, 2.22, 2.28]}, "next_atom_beyond_those_A": 2.89, "Voronoi_volume_A3": 17.7, "from_the_nearest_Ir_site_A": 1.17, "Bader_charge_e": -0.67}, "emptiest_Ir_site_before_it_was_emptied": {"height_A": 1.17, "neighbours_A": {"Ir": [2.41, 2.62, 2.62, 2.62, 2.64, 2.69, 2.69, 2.83, 2.85, 2.85]}, "next_atom_beyond_those_A": 3.68, "Voronoi_volume_A3": 14.9}, "nearest_atom_to_that_site_now_A": 1.77, "F_to_that_A": 2.97, "host_atoms_well_off_their_sites": 1, "over_the_lowest_form_eV": {"r²SCAN": 1.49}}, {"form": "E", "F": {"height_A": 0.13, "neighbours_A": {"Ir": [2.08]}, "next_atom_beyond_those_A": 2.54, "Voronoi_volume_A3": 15.4, "from_the_nearest_Ir_site_A": 0.41, "Bader_charge_e": -0.68}, "emptiest_Ir_site_before_it_was_emptied": {"height_A": 1.23, "neighbours_A": {"Ir": [2.41, 2.62, 2.62, 2.63, 2.64, 2.69, 2.69, 2.81, 2.87, 2.87]}, "next_atom_beyond_those_A": 3.68, "Voronoi_volume_A3": 15.0}, "nearest_atom_to_that_site_now_A": 1.71, "F_to_that_A": 3.18, "host_atoms_well_off_their_sites": 1, "over_the_lowest_form_eV": {"r²SCAN": 1.92}}], "lowest_form_over_the_lowest_state_of_F_here_eV": {"r²SCAN": 0.45, "PBEsol": 0.7, "RPBE": 0.31}, "main_hops": [{"hop": 1, "between_forms": ["D", "B"], "atoms_that_move_A": [["Ir", 1.97], ["Ir", 1.77], ["F", 1.37]], "F_at_the_top": {"height_A": 0.36, "neighbours_A": {"Ir": [2.11, 2.15]}, "next_atom_beyond_those_A": 2.75, "Voronoi_volume_A3": 18.8, "Bader_charge_e": -0.67}, "top_over_its_two_ends_eV": {"r²SCAN": [0.29, 1.76]}, "top_over_the_lowest_form_eV": {"r²SCAN": 1.77}}, {"hop": 2, "between_forms": ["D", "B"], "atoms_that_move_A": [["Ir", 1.97], ["Ir", 1.75], ["F", 0.89]], "F_at_the_top": {"height_A": 0.37, "neighbours_A": {"Ir": [2.11, 2.15]}, "next_atom_beyond_those_A": 2.76, "Voronoi_volume_A3": 18.8, "Bader_charge_e": -0.67}, "top_over_its_two_ends_eV": {"r²SCAN": [0.29, 1.76]}, "top_over_the_lowest_form_eV": {"r²SCAN": 1.77}}, {"hop": 3, "between_forms": ["E", "one that isn't listed"], "atoms_that_move_A": [["Ir", 1.74], ["F", 1.61]], "F_at_the_top": {"height_A": 0.31, "neighbours_A": {"Ir": [2.06, 2.34, 2.56, 2.67]}, "next_atom_beyond_those_A": 2.92, "Voronoi_volume_A3": 16.3, "Bader_charge_e": -0.67}, "top_over_the_lowest_form_eV": {"r²SCAN": 2.03}}, {"hop": 4, "between_forms": ["one that isn't listed", "one that isn't listed"], "atoms_that_move_A": [["Ir", 2.11], ["F", 1.76]], "F_at_the_top": {"height_A": 0.83, "neighbours_A": {"Ir": [2.04, 2.35, 2.39]}, "next_atom_beyond_those_A": 2.95, "Voronoi_volume_A3": 18.0, "Bader_charge_e": -0.66}, "top_over_the_lowest_form_eV": {"r²SCAN": 2.04}}, {"hop": 5, "between_forms": ["E", "C"], "atoms_that_move_A": [["F", 1.76], ["Ir", 1.45]], "F_at_the_top": {"height_A": 0.15, "neighbours_A": {"Ir": [2.03]}, "next_atom_beyond_those_A": 2.63, "Voronoi_volume_A3": 15.9, "Bader_charge_e": -0.66}, "top_over_its_two_ends_eV": {"r²SCAN": [0.13, 1.72]}, "top_over_the_lowest_form_eV": {"r²SCAN": 2.05}}], "lowest_route_along_[001]": {"hops_in_a_repeat": 10, "repeat_A": {"[001]": 3.85, "[1-20]": 0.0}, "highest_hop": 2, "migration_barrier_eV": {"r²SCAN": 1.77, "PBEsol": 1.88, "RPBE": 1.68}}, "lowest_route_along_[1-20]": {"hops_in_a_repeat": 12, "repeat_A": {"[001]": 1.92, "[1-20]": 4.3}, "highest_hop": 5, "migration_barrier_eV": {"r²SCAN": 2.05, "PBEsol": 2.08, "RPBE": 1.99}}}, {"defect": "F as an interstitial", "searched": {"PET-MAD": {"starts": 70, "forms": 16, "paths": 215}, "r²SCAN": {"forms": 2, "paths": 5, "further_tops_looked_at": 1}}, "forms": [{"form": "A", "F": {"height_A": 0.02, "neighbours_A": {"Ir": [2.16, 2.18, 2.19, 2.45, 2.45]}, "next_atom_beyond_those_A": 2.88, "Voronoi_volume_A3": 13.0, "Bader_charge_e": -0.69}, "over_the_lowest_form_eV": {"r²SCAN": 0.0}}, {"form": "B", "F": {"height_A": 0.04, "neighbours_A": {"Ir": [2.07, 2.17, 2.18]}, "next_atom_beyond_those_A": 2.71, "Voronoi_volume_A3": 13.5, "Bader_charge_e": -0.67}, "host_atoms_well_off_their_sites": 1, "over_the_lowest_form_eV": {"r²SCAN": 0.94}}], "lowest_form_over_the_lowest_state_of_F_here_eV": {"r²SCAN": 0.23, "PBEsol": 0.26, "RPBE": 0.34}, "main_hops": [{"hop": 1, "between_forms": ["A", "A"], "atoms_that_move_A": [["F", 1.17]], "F_at_the_top": {"height_A": 0.03, "neighbours_A": {"Ir": [2.14, 2.15]}, "next_atom_beyond_those_A": 2.62, "Voronoi_volume_A3": 12.7, "Bader_charge_e": -0.7}, "top_over_its_two_ends_eV": {"r²SCAN": [0.18, 0.18]}, "top_over_the_lowest_form_eV": {"r²SCAN": 0.18}}, {"hop": 2, "between_forms": ["A", "B"], "atoms_that_move_A": [["Ir", 0.93]], "Ir_at_the_top": {"height_A": 0.03, "neighbours_A": {"F": [2.07], "Ir": [2.45, 2.45, 2.63, 2.64, 2.77, 2.77]}, "next_atom_beyond_those_A": 2.85, "Voronoi_volume_A3": 14.8, "Bader_charge_e": 0.23}, "top": "Its higher end, as no barrier was found between the two.", "top_over_its_two_ends_eV": {"r²SCAN": [0.94, 0.0]}, "top_over_the_lowest_form_eV": {"r²SCAN": 0.94}}, {"hop": 3, "between_forms": ["A", "A"], "atoms_that_move_A": [["F", 2.67]], "F_at_the_top": {"height_A": 0.03, "neighbours_A": {"Ir": [2.03, 2.33, 2.34]}, "next_atom_beyond_those_A": 2.81, "Voronoi_volume_A3": 15.1, "Bader_charge_e": -0.67}, "top_over_its_two_ends_eV": {"r²SCAN": [1.19, 1.19]}, "top_over_the_lowest_form_eV": {"r²SCAN": 1.19}}, {"hop": 4, "between_forms": ["A", "B"], "atoms_that_move_A": [["F", 3.83], ["Ir", 0.87]], "F_at_the_top": {"height_A": 0.04, "neighbours_A": {"Ir": [2.01, 2.09, 2.09]}, "next_atom_beyond_those_A": 2.83, "Voronoi_volume_A3": 14.1, "Bader_charge_e": -0.65}, "top_over_its_two_ends_eV": {"r²SCAN": [1.2, 0.26]}, "top_over_the_lowest_form_eV": {"r²SCAN": 1.2}}], "lowest_route_along_[001]": {"hops_in_a_repeat": 2, "repeat_A": {"[001]": 3.84, "[1-20]": 0.0}, "highest_hop": 3, "migration_barrier_eV": {"r²SCAN": 1.19, "PBEsol": 1.17, "RPBE": 0.95}}, "lowest_route_along_[1-20]": {"hops_in_a_repeat": 3, "repeat_A": {"[001]": 1.92, "[1-20]": 4.3}, "highest_hop": 4, "migration_barrier_eV": {"r²SCAN": 1.2, "PBEsol": 1.25, "RPBE": 1.07}}}], "result": {"in the perfect crystal": {"carried_in_r²SCAN_by": "F in place of Ir, with one Ir vacancy", "activation_energy_eV": {"r²SCAN": 2.94, "PBEsol": 3.27, "RPBE": 2.81}}, "along [001]": {"carried_in_r²SCAN_by": "F as an interstitial", "activation_energy_eV": {"r²SCAN": 1.42, "PBEsol": 1.43, "RPBE": 1.29}}, "along [1-20]": {"carried_in_r²SCAN_by": "F as an interstitial", "activation_energy_eV": {"r²SCAN": 1.44, "PBEsol": 1.52, "RPBE": 1.41}}, "segregation_energy_eV_negative_if_bound": {"r²SCAN": -1.4, "PBEsol": -1.43, "RPBE": -1.34}, "easiest_top_over_the_lowest_state_in_the_perfect_crystal_eV": {"r²SCAN": 0.02, "PBEsol": 0.0, "RPBE": -0.06}, "easiest_direction_less_the_perfect_crystal_eV": {"r²SCAN": -1.51, "PBEsol": -1.84, "RPBE": -1.52}, "agreement": "The methods agree on the sign. In r²SCAN, PBEsol and RPBE the activation energy is lower along the boundary. They span 0.33 eV, or 18% of the largest.", "with_the_segregation_energy_counted": {"about": "That difference plus the segregation energy is the change in the activation energy of the flux of F, while it's dilute and in equilibrium with the perfect crystal. A strongly bound one soon fills its sites, and then gains less.", "easiest_direction_less_the_perfect_crystal_eV": {"r²SCAN": -2.92, "PBEsol": -3.27, "RPBE": -2.86}, "agreement": "The methods agree on the sign. In r²SCAN, PBEsol and RPBE that flux has a lower activation energy along the boundary. They span 0.41 eV, or 13% of the largest."}, "log10_rates": {"about": "The common logarithm of (kT/h) exp(−E/kT), per second, with that activation energy as E. The prefactor is assumed, and entropies and correlation are left out, so it may be off by a few powers of ten.", "at_100_C": {"easiest direction": {"r²SCAN": -6.3, "PBEsol": -6.4, "RPBE": -4.5, "spread": 1.9}, "perfect crystal": {"r²SCAN": -26.8, "PBEsol": -31.3, "RPBE": -25.1, "spread": 6.2}}, "at_400_C": {"easiest direction": {"r²SCAN": 2.5, "PBEsol": 2.4, "RPBE": 3.5, "spread": 1.1}, "perfect crystal": {"r²SCAN": -8.9, "PBEsol": -11.3, "RPBE": -7.9, "spread": 3.4}}}}, "structures": {"of": "F as an interstitial, at the boundary, relaxed in r²SCAN", "cell_A": [[9.6125, 4.2988, 0.0], [0.0, 8.5976, 0.0], [0.0, 0.0, 26.6006]], "boundary_at_z_A": 13.3, "symbols": "Ir Ir Ir Ir Ir Ir Ir Ir Ir Ir Ir Ir Ir Ir Ir Ir Ir Ir Ir Ir Ir Ir Ir Ir Ir Ir Ir Ir Ir Ir Ir Ir Ir Ir Ir Ir Ir Ir Ir Ir Ir Ir Ir Ir Ir Ir Ir Ir Ir Ir Ir Ir Ir Ir Ir Ir Ir Ir Ir Ir Ir Ir Ir Ir Ir Ir Ir Ir Ir Ir Ir Ir Ir Ir Ir Ir Ir Ir Ir Ir Ir Ir Ir Ir Ir Ir Ir Ir Ir Ir Ir Ir Ir Ir Ir Ir Ir Ir Ir Ir Ir Ir Ir Ir Ir Ir Ir Ir Ir Ir Ir Ir Ir Ir Ir Ir Ir Ir Ir Ir Ir Ir Ir Ir Ir Ir Ir Ir Ir Ir Ir Ir Ir Ir Ir Ir Ir Ir Ir Ir Ir Ir Ir Ir Ir Ir Ir Ir Ir Ir F", "lowest_form_A": [[3.84, 0.48, 1.17], [3.84, 3.02, 1.84], [3.84, 3.0, 24.7], [3.84, 0.45, 25.37], [1.92, 2.21, 26.58], [5.77, 4.78, 1.17], [5.77, 7.32, 1.84], [5.77, 7.3, 24.7], [5.77, 4.75, 25.37], [3.84, 6.51, 26.58], [7.69, 9.08, 1.17], [7.69, 11.62, 1.84], [7.69, 11.59, 24.7], [7.69, 9.05, 25.37], [5.77, 10.81, 26.58], [9.61, 4.78, 1.17], [9.61, 7.32, 1.84], [9.61, 7.3, 24.7], [9.61, 4.75, 25.37], [7.69, 6.51, 26.58], [11.54, 9.08, 1.17], [11.54, 11.62, 1.84], [11.54, 11.59, 24.7], [11.54, 9.05, 25.37], [9.61, 10.81, 26.58], [1.92, 1.3, 2.74], [1.92, 3.86, 3.64], [3.84, 2.15, 4.44], [1.92, 0.43, 5.32], [1.93, 3.01, 6.22], [3.85, 1.3, 6.99], [3.85, 3.88, 7.9], [1.93, 2.16, 8.77], [3.85, 0.46, 9.57], [3.85, 3.01, 10.51], [1.92, 1.31, 11.39], [1.9, 3.85, 12.06], [3.85, 2.07, 13.27], [1.9, 3.83, 14.48], [1.92, 1.3, 15.15], [3.85, 2.99, 16.03], [3.85, 0.44, 16.96], [1.92, 2.14, 17.77], [3.85, 3.86, 18.64], [3.85, 1.28, 19.55], [1.93, 2.99, 20.32], [1.92, 0.41, 21.22], [3.84, 2.13, 22.1], [1.92, 3.83, 22.9], [1.92, 1.28, 23.8], [3.85, 5.6, 2.75], [3.84, 8.16, 3.63], [5.77, 6.45, 4.44], [3.85, 4.73, 5.32], [3.84, 7.32, 6.21], [5.76, 5.6, 7.0], [5.76, 8.19, 7.89], [3.85, 6.46, 8.76], [5.76, 4.75, 9.61], [5.77, 7.3, 10.51], [3.74, 5.61, 11.24], [3.84, 8.15, 12.06], [5.99, 6.82, 13.26], [3.83, 8.13, 14.48], [3.73, 5.6, 15.3], [5.76, 7.29, 16.03], [5.76, 4.73, 16.93], [3.84, 6.44, 17.78], [5.76, 8.17, 18.65], [5.76, 5.58, 19.53], [3.84, 7.29, 20.33], [3.85, 4.71, 21.22], [5.77, 6.43, 22.1], [3.84, 8.13, 22.91], [3.84, 5.58, 23.79], [5.77, 9.9, 2.74], [5.77, 12.45, 3.64], [7.69, 10.75, 4.44], [5.77, 9.03, 5.31], [5.77, 11.61, 6.22], [7.69, 9.9, 7.0], [7.69, 12.49, 7.9], [5.77, 10.76, 8.77], [7.7, 9.06, 9.57], [7.72, 11.62, 10.44], [5.77, 9.86, 11.36], [5.87, 12.32, 12.05], [7.72, 10.66, 13.27], [5.86, 12.29, 14.49], [5.77, 9.84, 15.18], [7.72, 11.6, 16.1], [7.7, 9.04, 16.97], [5.76, 10.74, 17.77], [7.69, 12.47, 18.64], [7.69, 9.88, 19.54], [5.77, 11.59, 20.32], [5.77, 9.01, 21.23], [7.69, 10.73, 22.1], [5.77, 12.43, 22.9], [5.77, 9.87, 23.8], [7.69, 5.6, 2.74], [7.69, 8.15, 3.64], [9.61, 6.45, 4.45], [7.69, 4.73, 5.32], [7.68, 7.31, 6.22], [9.61, 5.61, 7.0], [9.62, 8.18, 7.9], [7.68, 6.46, 8.78], [9.62, 4.76, 9.58], [9.62, 7.32, 10.46], [7.69, 5.59, 11.4], [7.75, 8.17, 12.03], [9.62, 6.38, 13.27], [7.75, 8.16, 14.51], [7.68, 5.58, 15.14], [9.61, 7.31, 16.08], [9.61, 4.74, 16.96], [7.68, 6.44, 17.76], [9.61, 8.16, 18.65], [9.61, 5.59, 19.54], [7.68, 7.28, 20.32], [7.69, 4.71, 21.22], [9.61, 6.43, 22.09], [7.69, 8.13, 22.9], [7.69, 5.58, 23.8], [9.61, 9.9, 2.74], [9.61, 12.45, 3.64], [11.54, 10.75, 4.45], [9.61, 9.03, 5.32], [9.61, 11.61, 6.21], [11.54, 9.9, 6.99], [11.54, 12.49, 7.89], [9.62, 10.76, 8.76], [11.52, 9.05, 9.56], [11.52, 11.66, 10.46], [9.63, 9.91, 11.38], [9.61, 12.45, 12.06], [11.42, 10.75, 13.27], [9.61, 12.43, 14.48], [9.63, 9.9, 15.16], [11.52, 11.64, 16.08], [11.52, 9.03, 16.98], [9.61, 10.74, 17.78], [11.53, 12.47, 18.65], [11.54, 9.88, 19.55], [9.61, 11.59, 20.33], [9.61, 9.0, 21.22], [11.53, 10.73, 22.1], [9.61, 12.43, 22.9], [9.61, 9.87, 23.8], [4.43, 5.28, 13.28]], "top_of_the_easiest_route_A": [[3.84, 0.48, 1.17], [3.84, 3.02, 1.84], [3.84, 3.0, 24.7], [3.84, 0.45, 25.37], [1.92, 2.21, 26.58], [5.77, 4.78, 1.17], [5.77, 7.32, 1.84], [5.77, 7.3, 24.7], [5.77, 4.75, 25.37], [3.84, 6.51, 26.58], [7.69, 9.08, 1.17], [7.69, 11.62, 1.84], [7.69, 11.59, 24.7], [7.69, 9.05, 25.37], [5.77, 10.81, 26.58], [9.61, 4.78, 1.17], [9.61, 7.32, 1.84], [9.61, 7.3, 24.7], [9.61, 4.75, 25.37], [7.69, 6.51, 26.58], [11.54, 9.08, 1.17], [11.54, 11.62, 1.84], [11.54, 11.59, 24.7], [11.54, 9.05, 25.37], [9.61, 10.81, 26.58], [1.92, 1.3, 2.74], [1.92, 3.86, 3.63], [3.84, 2.15, 4.44], [1.92, 0.43, 5.31], [1.93, 3.01, 6.2], [3.85, 1.3, 6.99], [3.86, 3.88, 7.9], [1.94, 2.15, 8.73], [3.84, 0.46, 9.56], [3.84, 3.0, 10.48], [1.88, 1.32, 11.36], [1.91, 3.84, 12.06], [3.77, 2.11, 13.27], [1.91, 3.82, 14.48], [1.88, 1.31, 15.18], [3.84, 2.99, 16.06], [3.84, 0.44, 16.97], [1.94, 2.13, 17.81], [3.86, 3.86, 18.64], [3.85, 1.28, 19.55], [1.93, 2.99, 20.33], [1.92, 0.41, 21.23], [3.84, 2.13, 22.1], [1.92, 3.83, 22.91], [1.92, 1.28, 23.8], [3.84, 5.6, 2.74], [3.84, 8.15, 3.63], [5.77, 6.45, 4.44], [3.84, 4.73, 5.32], [3.85, 7.31, 6.21], [5.77, 5.6, 7.0], [5.77, 8.19, 7.9], [3.87, 6.47, 8.76], [5.77, 4.76, 9.62], [5.77, 7.33, 10.56], [3.76, 5.57, 11.29], [3.64, 8.14, 12.02], [5.77, 7.76, 13.26], [3.64, 8.13, 14.52], [3.76, 5.56, 15.25], [5.77, 7.31, 15.98], [5.77, 4.74, 16.92], [3.87, 6.45, 17.78], [5.77, 8.18, 18.64], [5.77, 5.58, 19.54], [3.85, 7.29, 20.33], [3.84, 4.7, 21.23], [5.77, 6.43, 22.1], [3.84, 8.13, 22.91], [3.85, 5.58, 23.8], [5.77, 9.89, 2.74], [5.77, 12.45, 3.64], [7.69, 10.75, 4.44], [5.77, 9.03, 5.31], [5.77, 11.61, 6.21], [7.68, 9.9, 6.99], [7.68, 12.48, 7.9], [5.77, 10.75, 8.78], [7.7, 9.06, 9.57], [7.7, 11.6, 10.48], [5.77, 9.84, 11.46], [5.77, 12.34, 12.06], [7.76, 10.71, 13.27], [5.77, 12.32, 14.48], [5.77, 9.83, 15.08], [7.7, 11.58, 16.07], [7.69, 9.04, 16.97], [5.77, 10.73, 17.76], [7.68, 12.46, 18.65], [7.68, 9.88, 19.55], [5.77, 11.59, 20.33], [5.77, 9.01, 21.23], [7.69, 10.73, 22.1], [5.77, 12.43, 22.9], [5.77, 9.87, 23.8], [7.69, 5.6, 2.74], [7.69, 8.15, 3.63], [9.61, 6.45, 4.44], [7.69, 4.73, 5.32], [7.68, 7.31, 6.21], [9.6, 5.61, 6.99], [9.62, 8.18, 7.88], [7.66, 6.47, 8.76], [9.61, 4.75, 9.56], [9.64, 7.31, 10.4], [7.77, 5.57, 11.29], [7.89, 8.15, 12.02], [9.6, 6.36, 13.27], [7.89, 8.13, 14.52], [7.77, 5.56, 15.25], [9.64, 7.3, 16.14], [9.61, 4.73, 16.98], [7.66, 6.45, 17.78], [9.62, 8.17, 18.66], [9.6, 5.59, 19.55], [7.68, 7.29, 20.33], [7.69, 4.7, 21.23], [9.61, 6.43, 22.1], [7.69, 8.13, 22.91], [7.69, 5.58, 23.8], [9.61, 9.9, 2.74], [9.61, 12.45, 3.63], [11.53, 10.75, 4.44], [9.61, 9.03, 5.31], [9.61, 11.61, 6.2], [11.54, 9.91, 6.99], [11.53, 12.48, 7.88], [9.6, 10.75, 8.73], [11.54, 9.04, 9.56], [11.51, 11.61, 10.4], [9.66, 9.92, 11.36], [9.62, 12.44, 12.06], [11.55, 10.66, 13.27], [9.62, 12.42, 14.48], [9.65, 9.91, 15.18], [11.51, 11.6, 16.14], [11.54, 9.03, 16.98], [9.6, 10.73, 17.81], [11.53, 12.46, 18.66], [11.54, 9.89, 19.55], [9.61, 11.59, 20.33], [9.61, 9.01, 21.23], [11.53, 10.73, 22.1], [9.61, 12.43, 22.91], [9.61, 9.88, 23.8], [5.76, 5.73, 13.28]]}, "run_times": ["search for forms and paths on the learned potential PET-MAD, 27 runs (107 to 151 atoms): 2 to 803 s each on 8 vCPUs (AMD EPYC, Intel Xeon).", "search for forms and paths on the learned potential PET-MAD, 3 runs (149 to 151 atoms): 3 to 5,950 s each on 16 vCPUs (AMD EPYC, Intel Xeon).", "r²SCAN relaxations of forms, paths and saddles in the DFT code, 63 runs (149 to 151 atoms): 258 to 4,354 s each on 16 vCPUs (AMD EPYC, AMD EPYC 9755, Intel Xeon, Intel Xeon 6975P-C, Intel Xeon Platinum 8488C).", "r²SCAN single point, with a search for lower electronic states, in the DFT code, 20 runs (107 to 151 atoms): 45 to 86 s each on one H100.", "r²SCAN single point, with a search for lower electronic states, in the DFT code, 3 runs (108 to 150 atoms): 1,274 to 1,617 s each on 16 vCPUs (AMD EPYC, Intel Xeon).", "PBEsol stresses of the perfect crystal, for its lattice, in the DFT code (1 atoms): 5 s on 16 vCPUs (AMD EPYC).", "PBEsol single point, with a search for lower electronic states, in the DFT code, 16 runs (107 to 151 atoms): 24 to 42 s each on one H100.", "RPBE stresses of the perfect crystal, for its lattice, in the DFT code (1 atoms): 5 s on 16 vCPUs (AMD EPYC).", "RPBE single point, with a search for lower electronic states, in the DFT code, 16 runs (107 to 151 atoms): 27 to 41 s each on one H100.", "r²SCAN single point, with a search for lower electronic states, in the DFT code, 2 runs (108 to 150 atoms): 49 to 64 s each on one H200.", "PBEsol single point, with a search for lower electronic states, in the DFT code, 2 runs (108 to 150 atoms): 22 to 32 s each on one H200.", "RPBE single point, with a search for lower electronic states, in the DFT code, 2 runs (108 to 150 atoms): 22 to 31 s each on one H200.", "r²SCAN relaxations of forms, paths and saddles in the DFT code, 9 runs (107 to 109 atoms): 158 to 3,020 s each on 8 vCPUs (AMD EPYC 9755, Intel Xeon).", "PBEsol single point, with a search for lower electronic states, in the DFT code (108 atoms): 143 s on 16 vCPUs (Intel Xeon).", "RPBE single point, with a search for lower electronic states, in the DFT code (108 atoms): 128 s on 16 vCPUs (AMD EPYC)."]}